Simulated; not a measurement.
{"formula": "La8Pd4O21", "space_group": "P6_3cm", "property": "band gap", "method": {"name": "HSE06, without phonons or spin–orbit coupling", "program": "The DFT code, with its own PAW data", "known_error": "We have no test on such magnets, and in our tests on 44 magnetic insulators of 3d metals HSE06 missed the measured gap by 0.7 eV on average."}, "notes": ["The remaining notes are on the crystal's structure and ground state.", "Without a U, r²SCAN can turn an insulating oxide or halide with moments into a metal.", "r²SCAN can give a metal moments that are too large, or that the real one lacks, and can choose the wrong order."], "caution": "Some of these results are doubtful; see the notes after them.", "values": {"band_gap_eV": 0.25, "gap_type": null, "least_direct_gap_eV": null, "sizes_of_the_largest_moments_within_atomic_spheres_μB": {"O": 0.28, "Pd": 0.15}}, "structure": {"cell": {"a": 9.882, "c": 10.836}, "sites": [["La", "4b", "1/3", "2/3", 0], ["La", "6c", 0.2401, 0, 0.1565], ["La", "6c", 0.3988, 0, 0.7923], ["Pd", "2a", 0, 0, 0.3898], ["Pd", "6c", 0.3565, 0, 0.4851], ["O", "6c", 0.1545, 0, 0.5079], ["O", "6c", 0.1587, 0, 0.7788], ["O", "6c", 0.442, 0, 0.0073], ["O", "12d", 0.1588, 0.4558, 0.3493], ["O", "12d", 0.1638, 0.4373, 0.617]], "relaxed_in": "r²SCAN", "starting_structure": "a guess, made by putting other elements into another crystal's structure, and relaxing or resizing it with learned potentials"}, "ground_state": {"method": "r²SCAN", "program": "dft", "energy_above_hull_meV_per_atom": 10, "band_gap_eV": 0.0, "magnetic_order": "ferromagnetic"}, "notes_on_the_results": {"notes": ["By itself the majority spin has a gap of 3.05 eV, and the minority spin one of 0.25.", "The band edges were sought over the whole zone, but the least direct gap wasn't.", "HSE06's state is the lowest that the DFT code found in a search among other orbitals, spin states and valences, in the ground state's cell and magnetic order.", "It lies 1.2 meV per atom below the state that HSE06 reaches without a search, which has no gap.", "So the result hangs on a very small difference in energy.", "Atoms of O whose moments are alike in size in r²SCAN, at about 0.06 μB, have from 0.01 to 0.28 μB in it.", "Its electrons have less symmetry than the structure, which wasn't relaxed in that state.", "A distortion would probably widen the gap.", "The search can miss a lower state, and doesn't try orders of the charges or orbitals that need a larger cell.", "The gap is from a k-mesh of 8 points, and is 1% wider on one of 27.", "HSE06 can hold up moments and open a false gap in a compound of a 4d or 5d metal that is really a metal, as many ruthenates and molybdates are.", "The remaining notes are on the crystal's structure and ground state.", "The ground state's Fermi level lies about 0.1 eV below a gap of about 1.7 eV, with 4 holes between them for every 66 atoms."]}, "run_times": {"this_property": ["HSE06 single point (66 atoms, 2×2×2 k-mesh, spin-polarised): 6.7 min on 16 vCPUs (Intel Xeon).", "HSE06 search for a lower state of the electrons (66 atoms, 2×2×2 k-mesh, spin-polarised): 52 min on 16 vCPUs (Intel Xeon).", "HSE06 single point with a search for the band edges (66 atoms, 2×2×2 k-mesh, spin-polarised): 3.4 min on 16 vCPUs (Intel Xeon).", "HSE06 single point with a search for the band edges, on a denser k-mesh (66 atoms, 3×3×3 k-mesh, spin-polarised): 14 min on 16 vCPUs (Intel Xeon).", "Together these used 20 vCPU-hours."]}}